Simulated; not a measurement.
{"series": "The (114)[1-10] symmetric tilt boundary in C11b crystals", "what_changes": "the crystal", "about": "These values are gathered from the members' own records, and the series may have further members that aren't given here. A pair of members is compared in the methods that have both. The methods disagree on it if two put it in opposite orders, each by more than any stated margin, and it's otherwise too close to tell if one is within that margin. Signs are counted likewise. A percentage is null where the mean size is within the margin. Agreement between methods doesn't show that they're right.", "quantities": [{"quantity": "the boundary's energy, in J/m²", "methods_and_checks": ["DFT at 0 K in the DFT code, on the lowest form that a search with potentials found, but for any that was set aside. r²SCAN relaxed it, and PBEsol and RPBE are single points, scaled to their own bulk volumes. The boundary has the crystal's own composition. The parted faces keep the boundary's repeat, with no larger reconstruction, and may keep part of the boundary. A larger repeat or a further search may find a weaker cut. Our energies of conducting compounds' boundaries have no lab check, as we found no usable measurement."], "members": [{"member": "MoSi2", "r²SCAN": 1.928, "PBEsol": 1.957, "RPBE": 1.763}, {"member": "WSi2", "r²SCAN": 2.038, "PBEsol": 2.01, "RPBE": 1.825}], "agreement": {"margin": 0.02, "all methods": {"on_each_member's_sign": {"agree": 2, "disagree": 0}, "on_each_pair's_order": {"agree": 1, "disagree": 0}}, "PBEsol against r²SCAN": {"on_each_member's_sign": {"agree": 2, "disagree": 0}, "on_each_pair's_order": {"agree": 1, "disagree": 0}, "mean_difference": 0.0005, "mean_absolute_difference_as_percent_of_the_mean_size": 1.4, "mean_absolute_difference_in_changes_between_members_as_percent_of_their_mean_size": 51.8}, "RPBE against r²SCAN": {"on_each_member's_sign": {"agree": 2, "disagree": 0}, "on_each_pair's_order": {"agree": 1, "disagree": 0}, "mean_difference": -0.189, "mean_absolute_difference_as_percent_of_the_mean_size": 9.5, "mean_absolute_difference_in_changes_between_members_as_percent_of_their_mean_size": 43.6}}}, {"quantity": "the work of separation, in J/m²", "methods_and_checks": ["DFT at 0 K in the DFT code, on the lowest form that a search with potentials found, but for any that was set aside. r²SCAN relaxed it, and PBEsol and RPBE are single points, scaled to their own bulk volumes. The boundary has the crystal's own composition. The parted faces keep the boundary's repeat, with no larger reconstruction, and may keep part of the boundary. A larger repeat or a further search may find a weaker cut. Our energies of conducting compounds' boundaries have no lab check, as we found no usable measurement."], "members": [{"member": "MoSi2", "r²SCAN": 3.55, "PBEsol": 3.89, "RPBE": 3.02}, {"member": "WSi2", "r²SCAN": 3.56, "PBEsol": 3.98, "RPBE": 3.0}], "agreement": {"margin": 0.04, "all methods": {"on_each_member's_sign": {"agree": 2, "disagree": 0}, "on_each_pair's_order": {"agree": 0, "disagree": 0, "too_close_to_tell": 1}}, "PBEsol against r²SCAN": {"on_each_member's_sign": {"agree": 2, "disagree": 0}, "on_each_pair's_order": {"agree": 0, "disagree": 0, "too_close_to_tell": 1}, "mean_difference": 0.38, "mean_absolute_difference_as_percent_of_the_mean_size": 10.7, "mean_absolute_difference_in_changes_between_members_as_percent_of_their_mean_size": null}, "RPBE against r²SCAN": {"on_each_member's_sign": {"agree": 2, "disagree": 0}, "on_each_pair's_order": {"agree": 0, "disagree": 0, "too_close_to_tell": 1}, "mean_difference": -0.545, "mean_absolute_difference_as_percent_of_the_mean_size": 15.3, "mean_absolute_difference_in_changes_between_members_as_percent_of_their_mean_size": null}}}, {"quantity": "the excess volume, in Å³/Å²", "methods_and_checks": ["DFT at 0 K in the DFT code, on the lowest form that a search with potentials found, but for any that was set aside. r²SCAN relaxed it, and PBEsol and RPBE are single points, scaled to their own bulk volumes. The boundary has the crystal's own composition. The parted faces keep the boundary's repeat, with no larger reconstruction, and may keep part of the boundary. A larger repeat or a further search may find a weaker cut. Our energies of conducting compounds' boundaries have no lab check, as we found no usable measurement."], "members": [{"member": "MoSi2", "r²SCAN": 0.18}, {"member": "WSi2", "r²SCAN": 0.17}]}]}